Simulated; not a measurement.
{"series": "Thermal ALD from Ni(tmeda)Cl2 and SiH4", "what_changes": "the film or its face", "about": "These values are gathered from the members' own records, and the series may have further members that aren't given here. A pair of members is compared in the methods that have both. The methods disagree on it if two put it in opposite orders, each by more than any stated margin, and it's otherwise too close to tell if one is within that margin. Signs are counted likewise. A percentage is null where the mean size is within the margin. Agreement between methods doesn't show that they're right.", "quantities": [{"quantity": "the lowest temperature at which the film grows, limited or not, in K", "methods_and_checks": ["Our own mean-field simulations of thermal ALD on one face of the film, every 25 °C from 50 to 650 °C, with rate constants from plane-wave DFT: rev-vdW-DF2's structures and vibrations, and each functional's single points. Doses are 10 Pa of the precursor for 2 s and 100 Pa of each co-reactant for 10 s. optB88-vdW is close kin to rev-vdW-DF2, and RPBE has no dispersion, which can give a molecule a false barrier to landing. The model has only the film's own surface and buries free carbon only where a quantity says so, so it can miss the decomposition that ends a real window. It assumes that by-products never return, so that an uphill cycle can run, that a dose of Si or B limits itself, and that just one layer of a compound film can react in a cycle, and mixes freely. It also assumes that H and a co-reactant's own species don't crowd the precursor's, though in DFT's layers they do. Many windows rest on that, so a note gives rev-vdW-DF2's value with shared crowding where it differs. Each cycle has its own list of steps, whose choice can change a carbon-bearing precursor's growth hundreds of times, and decide whether there is any. A full layer can jam, since a step's products need their whole size in it, which can give a false lack of growth. Growth can be very sensitive to those sizes: making one residue 7% smaller cut one cycle's a hundredfold, and giving fragments that differ only in H their own sizes, in place of one, moved some onsets by over 200 K, in several functionals alike. Growth counts as the film's where it's near its composition, the precursor doesn't go on depositing with its residues, and no one foreign solid stays favoured, with over one atom a nm² of its foreign elements on the face, through all the doses (in unlimited growth, the precursor's) of the last cycle, or of most of the last ones where they swing. One usually is after some dose, so a real film may be impure. Growth doesn't count as self-limited where a longer dose of the precursor, or of a co-reactant with Al or Zn, was found to raise the deposit steeply, to several layers. All four functionals put every checked deposition from a halide, a carbonyl or RuO4 too far uphill, by about half of its enthalpy's mean size, so a lack of growth, or etching, may be false even where they agree. This model missed our pass mark against published processes (70% of each outcome right, and temperatures within 50 K, better than guessing their median and 75% in order). So did an earlier version, whose cases guided its changes. It ran at its own doses, on flat faces, and is fitted to no case, but wasn't built blind to any. Growth counted, self-limited or not, at any temperature that the paper tried, unless one foreign solid stayed favoured. The figures are rev-vdW-DF2's. Its new cases are too few for a pass. Of 6 processes that grew the metal, it grew it in 3, but all of those are just old cases with one more dose. In 6 that grew an oxide or a nitride, it grew no metal, but nothing else either. For 7 precursors, its temperatures of decomposition were a mean 219 K from the published ones (42% of the absolute temperature; +162 K with its sign), or 120 K (23%; +40 K) if their carbon can become graphite, against 85 K for guessing their median. Many of the published ones are only upper bounds, and one is disputed. On the old cases, which are no test of the changes, it grew the metal in 19 of the 24 that did (RPBE in 4, and rev-vdW-DF2 in 2 if every adsorbate crowds every other), and wrongly in 3 of the 11 that didn't. It was off by 78 K (16%; +58 K) in 18 lowest reported temperatures of growth, against 47 K for guessing, and by 267 K (50%; +255 K) in 8 of decomposition, or 126 K (24%; +37 K) with graphite, against 86 K. Temperatures outside 50 to 650 °C count as those ends, and without graphite 9 of the 15 precursors didn't decompose below 650 °C. Most of the processes that grew the metal burn the ligands of Ru, Rh or Ir, and none confirms the model's growth from a chloride, or of a silicide or an aluminide. The model also missed our pass mark on published processes for Co, Cu, Ni, Pt, W and four nitrides, with no silicide or aluminide among them. They were listed beforehand, but the model was then changed after runs on closely related cycles, and a few weren't calculated. In rev-vdW-DF2 it grew the metal in 13 of 15 that did (7 if every adsorbate crowds every other, and 4 in RPBE), though two of those were only a Cu precursor's own decomposition. The count stayed at 13 until more of nitrogen's steps were added, which made it 14, but that came after these results had been seen, so the gain is no test. It grew the metal in just 2 of 12 more that had been set aside as poorer tests. It grew a conducting nitride in 2 of 10 that did, and only from 450 °C. Of 28 that gave an oxide, another nitride or nothing, it wrongly grew the conductor in 11 (4 with that crowding), and nothing in 14. With O₂ or O₃ as the only co-reactant, all 12 processes of Co, Cu, Ni and W really gave oxides, but it gave the metal in 7. It was off by a mean 122 K (23% of the absolute temperature; +89 K with its sign) in 11 lowest reported temperatures of growth, most of all on the nitrides, against 79 K for guessing their median. In 11 temperatures of decomposition, many only bounds and none on Cu or Ni, it was off by 264 K (51%; +264 K), or 135 K (26%; +84 K) with graphite, against 66 K. Those figures count as 650 °C the 2 that didn't grow below that, and the 7 that didn't decompose (1 with graphite)."], "members": [{"member": "Ni(111)", "note": "None up to 923 K in rev-vdW-DF2, r²SCAN+rVV10, optB88-vdW and RPBE. The cycles already deposit from 398 K in rev-vdW-DF2 (solid Ni2Si), 548 K in r²SCAN+rVV10 (solid Si), 373 K in optB88-vdW (solid Si3N4) and 548 K in RPBE (solid SiC), and only the favouring of that solid keeps this from counting. How much of it would form wasn't calculated. The precursor's carbon has no sink in the model's main runs, so any that stays shuts the face, and limits the growth by assumption. A lack of deposition by the precursor alone, or a window's upper end, is therefore no sign that it's stable. In the other limit, if its carbon can also become graphite with no barrier, which may be too easy, the precursor alone first goes on depositing at 500 °C in rev-vdW-DF2. Only bare C atoms and chains become graphite, so any other fragments can jam the face, and delay that by over 100 K. Each functional takes free Ni(tmeda)Cl2 at its own lowest spin, with 0 unpaired electrons in rev-vdW-DF2, but 2 in r²SCAN+rVV10 and 2 in RPBE. On the face they all began from rev-vdW-DF2's spin, so one that favours another may bind it too weakly, by up to several tenths of an eV. At 125 °C in rev-vdW-DF2; 50 to 100 °C in optB88-vdW the cycles don't settle, but swing, and their mean is given. Such swings need the model's uniform layer, and may not be real."}, {"member": "NiSi(010)", "note": "None up to 923 K in rev-vdW-DF2. Perhaps lower in r²SCAN+rVV10 and optB88-vdW. With shared crowding, 323 K. At 50 °C in r²SCAN+rVV10; 75 °C in optB88-vdW; 225 °C in RPBE the deposit's ratio of Si to Ni is over an eighth off 1, so some or all of it is another silicide or the metal, though it counts as NiSi. Any metal from the precursor by itself grows at this compound face's rates, though it would soon cover the face, so such growth may be false. The precursor's carbon has no sink in the model's main runs, so any that stays shuts the face, and limits the growth by assumption. A lack of deposition by the precursor alone, or a window's upper end, is therefore no sign that it's stable. Only bare C atoms and chains become graphite, so any other fragments can jam the face, and delay that by over 100 K. Each functional takes free Ni(tmeda)Cl2 at its own lowest spin, with 0 unpaired electrons in rev-vdW-DF2, but 2 in r²SCAN+rVV10 and 2 in RPBE. On the face they all began from rev-vdW-DF2's spin, so one that favours another may bind it too weakly, by up to several tenths of an eV. In rev-vdW-DF2 at 50 to 400 °C a dose converts or removes nearly all of the main solid in the one layer within reach, so with a deeper reach it might go on. Near or below the simulated amounts of Ni*, DFT's layers rebuild the face or react, so their saturation is unsure, and a real face may go on reacting.", "r²SCAN+rVV10": 323.0, "optB88-vdW": 323.0, "RPBE": 448.0}, {"member": "NiSi(111)", "note": "With shared crowding, none. Any metal from the precursor by itself grows at this compound face's rates, though it would soon cover the face, so such growth may be false. The precursor's carbon has no sink in the model's main runs, so any that stays shuts the face, and limits the growth by assumption. A lack of deposition by the precursor alone, or a window's upper end, is therefore no sign that it's stable. In the other limit, if its carbon can also become graphite with no barrier, which may be too easy, the precursor alone first goes on depositing at 650 °C in rev-vdW-DF2. Only bare C atoms and chains become graphite, so any other fragments can jam the face, and delay that by over 100 K. Each functional takes free Ni(tmeda)Cl2 at its own lowest spin, with 0 unpaired electrons in rev-vdW-DF2, but 2 in r²SCAN+rVV10 and 2 in RPBE. On the face they all began from rev-vdW-DF2's spin, so one that favours another may bind it too weakly, by up to several tenths of an eV. In rev-vdW-DF2 at 200 to 400 °C a dose converts or removes nearly all of the main solid in the one layer within reach, so with a deeper reach it might go on.", "rev-vdW-DF2": 473.0, "optB88-vdW": 498.0, "RPBE": 673.0}, {"member": "NiSi₂(111)", "note": "None up to 923 K in RPBE. With shared crowding, 823 K. Any metal from the precursor by itself grows at this compound face's rates, though it would soon cover the face, so such growth may be false. The precursor's carbon has no sink in the model's main runs, so any that stays shuts the face, and limits the growth by assumption. A lack of deposition by the precursor alone, or a window's upper end, is therefore no sign that it's stable. In the other limit, if its carbon can also become graphite with no barrier, which may be too easy, the precursor alone first goes on depositing at 575 °C in rev-vdW-DF2. Only bare C atoms and chains become graphite, so any other fragments can jam the face, and delay that by over 100 K. Each functional takes free Ni(tmeda)Cl2 at its own lowest spin, with 0 unpaired electrons in rev-vdW-DF2, but 2 in r²SCAN+rVV10 and 2 in RPBE. On the face they all began from rev-vdW-DF2's spin, so one that favours another may bind it too weakly, by up to several tenths of an eV. Growth counts as self-limited at 650 °C in RPBE, though it's unlimited at a lower temperature. Only thresholds tell the two apart, so it may still rise in step with the dose. In rev-vdW-DF2 at 375 to 400 °C a dose converts or removes nearly all of the main solid in the one layer within reach, so with a deeper reach it might go on. Near or below the simulated amounts of Ni* and Cl*, DFT's layers rebuild the face or react, so their saturation is unsure, and a real face may go on reacting.", "rev-vdW-DF2": 773.0, "r²SCAN+rVV10": 648.0, "optB88-vdW": 848.0}, {"member": "δ-Ni₂Si(100)", "note": "None up to 923 K in rev-vdW-DF2, r²SCAN+rVV10, optB88-vdW and RPBE. Any metal from the precursor by itself grows at this compound face's rates, though it would soon cover the face, so such growth may be false. The precursor's carbon has no sink in the model's main runs, so any that stays shuts the face, and limits the growth by assumption. A lack of deposition by the precursor alone, or a window's upper end, is therefore no sign that it's stable. In the other limit, if its carbon can also become graphite with no barrier, which may be too easy, the precursor alone first goes on depositing at 350 °C in rev-vdW-DF2. Only bare C atoms and chains become graphite, so any other fragments can jam the face, and delay that by over 100 K. NiCl2 leaves as fast as its vapour pressure in the model allows at 350 to 375 °C in r²SCAN+rVV10. That rate is an upper bound, and the pressure can be several powers of ten off, so any etching, onset or end of growth there is unsure. Each functional takes free Ni(tmeda)Cl2 at its own lowest spin, with 0 unpaired electrons in rev-vdW-DF2, but 2 in r²SCAN+rVV10 and 2 in RPBE. On the face they all began from rev-vdW-DF2's spin, so one that favours another may bind it too weakly, by up to several tenths of an eV. At 50 °C in r²SCAN+rVV10 the cycles don't settle, but swing, and their mean is given. Such swings need the model's uniform layer, and may not be real. In rev-vdW-DF2 at 50 to 400 °C a dose converts or removes nearly all of the main solid in the one layer within reach, so with a deeper reach it might go on. Near or below the simulated amounts of Si*, DFT's layers rebuild the face or react, so their saturation is unsure, and a real face may go on reacting."}]}, {"quantity": "the lowest temperature at which the precursor by itself goes on depositing its metal, or a carbide, nitride, oxide or phosphide of it, in K", "methods_and_checks": ["Our own mean-field simulations of thermal ALD on one face of the film, every 25 °C from 50 to 650 °C, with rate constants from plane-wave DFT: rev-vdW-DF2's structures and vibrations, and each functional's single points. Doses are 10 Pa of the precursor for 2 s and 100 Pa of each co-reactant for 10 s. optB88-vdW is close kin to rev-vdW-DF2, and RPBE has no dispersion, which can give a molecule a false barrier to landing. The model has only the film's own surface and buries free carbon only where a quantity says so, so it can miss the decomposition that ends a real window. It assumes that by-products never return, so that an uphill cycle can run, that a dose of Si or B limits itself, and that just one layer of a compound film can react in a cycle, and mixes freely. It also assumes that H and a co-reactant's own species don't crowd the precursor's, though in DFT's layers they do. Many windows rest on that, so a note gives rev-vdW-DF2's value with shared crowding where it differs. Each cycle has its own list of steps, whose choice can change a carbon-bearing precursor's growth hundreds of times, and decide whether there is any. A full layer can jam, since a step's products need their whole size in it, which can give a false lack of growth. Growth can be very sensitive to those sizes: making one residue 7% smaller cut one cycle's a hundredfold, and giving fragments that differ only in H their own sizes, in place of one, moved some onsets by over 200 K, in several functionals alike. Growth counts as the film's where it's near its composition, the precursor doesn't go on depositing with its residues, and no one foreign solid stays favoured, with over one atom a nm² of its foreign elements on the face, through all the doses (in unlimited growth, the precursor's) of the last cycle, or of most of the last ones where they swing. One usually is after some dose, so a real film may be impure. Growth doesn't count as self-limited where a longer dose of the precursor, or of a co-reactant with Al or Zn, was found to raise the deposit steeply, to several layers. All four functionals put every checked deposition from a halide, a carbonyl or RuO4 too far uphill, by about half of its enthalpy's mean size, so a lack of growth, or etching, may be false even where they agree. This model missed our pass mark against published processes (70% of each outcome right, and temperatures within 50 K, better than guessing their median and 75% in order). So did an earlier version, whose cases guided its changes. It ran at its own doses, on flat faces, and is fitted to no case, but wasn't built blind to any. Growth counted, self-limited or not, at any temperature that the paper tried, unless one foreign solid stayed favoured. The figures are rev-vdW-DF2's. Its new cases are too few for a pass. Of 6 processes that grew the metal, it grew it in 3, but all of those are just old cases with one more dose. In 6 that grew an oxide or a nitride, it grew no metal, but nothing else either. For 7 precursors, its temperatures of decomposition were a mean 219 K from the published ones (42% of the absolute temperature; +162 K with its sign), or 120 K (23%; +40 K) if their carbon can become graphite, against 85 K for guessing their median. Many of the published ones are only upper bounds, and one is disputed. On the old cases, which are no test of the changes, it grew the metal in 19 of the 24 that did (RPBE in 4, and rev-vdW-DF2 in 2 if every adsorbate crowds every other), and wrongly in 3 of the 11 that didn't. It was off by 78 K (16%; +58 K) in 18 lowest reported temperatures of growth, against 47 K for guessing, and by 267 K (50%; +255 K) in 8 of decomposition, or 126 K (24%; +37 K) with graphite, against 86 K. Temperatures outside 50 to 650 °C count as those ends, and without graphite 9 of the 15 precursors didn't decompose below 650 °C. Most of the processes that grew the metal burn the ligands of Ru, Rh or Ir, and none confirms the model's growth from a chloride, or of a silicide or an aluminide. The model also missed our pass mark on published processes for Co, Cu, Ni, Pt, W and four nitrides, with no silicide or aluminide among them. They were listed beforehand, but the model was then changed after runs on closely related cycles, and a few weren't calculated. In rev-vdW-DF2 it grew the metal in 13 of 15 that did (7 if every adsorbate crowds every other, and 4 in RPBE), though two of those were only a Cu precursor's own decomposition. The count stayed at 13 until more of nitrogen's steps were added, which made it 14, but that came after these results had been seen, so the gain is no test. It grew the metal in just 2 of 12 more that had been set aside as poorer tests. It grew a conducting nitride in 2 of 10 that did, and only from 450 °C. Of 28 that gave an oxide, another nitride or nothing, it wrongly grew the conductor in 11 (4 with that crowding), and nothing in 14. With O₂ or O₃ as the only co-reactant, all 12 processes of Co, Cu, Ni and W really gave oxides, but it gave the metal in 7. It was off by a mean 122 K (23% of the absolute temperature; +89 K with its sign) in 11 lowest reported temperatures of growth, most of all on the nitrides, against 79 K for guessing their median. In 11 temperatures of decomposition, many only bounds and none on Cu or Ni, it was off by 264 K (51%; +264 K), or 135 K (26%; +84 K) with graphite, against 66 K. Those figures count as 650 °C the 2 that didn't grow below that, and the 7 that didn't decompose (1 with graphite)."], "members": [{"member": "Ni(111)", "note": "No temperature can be given in r²SCAN+rVV10. With shared crowding, 798 K. The precursor's carbon has no sink in the model's main runs, so any that stays shuts the face, and limits the growth by assumption. A lack of deposition by the precursor alone, or a window's upper end, is therefore no sign that it's stable. In the other limit, if its carbon can also become graphite with no barrier, which may be too easy, the precursor alone first goes on depositing at 500 °C in rev-vdW-DF2. Only bare C atoms and chains become graphite, so any other fragments can jam the face, and delay that by over 100 K. Each functional takes free Ni(tmeda)Cl2 at its own lowest spin, with 0 unpaired electrons in rev-vdW-DF2, but 2 in r²SCAN+rVV10 and 2 in RPBE. On the face they all began from rev-vdW-DF2's spin, so one that favours another may bind it too weakly, by up to several tenths of an eV.", "rev-vdW-DF2": 773.0, "optB88-vdW": 823.0, "RPBE": 623.0}, {"member": "NiSi(010)", "note": "Any metal from the precursor by itself grows at this compound face's rates, though it would soon cover the face, so such growth may be false. The precursor's carbon has no sink in the model's main runs, so any that stays shuts the face, and limits the growth by assumption. A lack of deposition by the precursor alone, or a window's upper end, is therefore no sign that it's stable. Only bare C atoms and chains become graphite, so any other fragments can jam the face, and delay that by over 100 K. Each functional takes free Ni(tmeda)Cl2 at its own lowest spin, with 0 unpaired electrons in rev-vdW-DF2, but 2 in r²SCAN+rVV10 and 2 in RPBE. On the face they all began from rev-vdW-DF2's spin, so one that favours another may bind it too weakly, by up to several tenths of an eV. Near or below the simulated amounts of Ni*, DFT's layers rebuild the face or react, so their saturation is unsure, and a real face may go on reacting."}, {"member": "NiSi(111)", "note": "No temperature can be given in r²SCAN+rVV10 and RPBE. With shared crowding, 898 K. Any metal from the precursor by itself grows at this compound face's rates, though it would soon cover the face, so such growth may be false. The precursor's carbon has no sink in the model's main runs, so any that stays shuts the face, and limits the growth by assumption. A lack of deposition by the precursor alone, or a window's upper end, is therefore no sign that it's stable. In the other limit, if its carbon can also become graphite with no barrier, which may be too easy, the precursor alone first goes on depositing at 650 °C in rev-vdW-DF2. Only bare C atoms and chains become graphite, so any other fragments can jam the face, and delay that by over 100 K. Each functional takes free Ni(tmeda)Cl2 at its own lowest spin, with 0 unpaired electrons in rev-vdW-DF2, but 2 in r²SCAN+rVV10 and 2 in RPBE. On the face they all began from rev-vdW-DF2's spin, so one that favours another may bind it too weakly, by up to several tenths of an eV.", "rev-vdW-DF2": 923.0, "optB88-vdW": 873.0}, {"member": "NiSi₂(111)", "note": "With shared crowding, 898 K. Any metal from the precursor by itself grows at this compound face's rates, though it would soon cover the face, so such growth may be false. The precursor's carbon has no sink in the model's main runs, so any that stays shuts the face, and limits the growth by assumption. A lack of deposition by the precursor alone, or a window's upper end, is therefore no sign that it's stable. In the other limit, if its carbon can also become graphite with no barrier, which may be too easy, the precursor alone first goes on depositing at 575 °C in rev-vdW-DF2. Only bare C atoms and chains become graphite, so any other fragments can jam the face, and delay that by over 100 K. Each functional takes free Ni(tmeda)Cl2 at its own lowest spin, with 0 unpaired electrons in rev-vdW-DF2, but 2 in r²SCAN+rVV10 and 2 in RPBE. On the face they all began from rev-vdW-DF2's spin, so one that favours another may bind it too weakly, by up to several tenths of an eV. Near or below the simulated amounts of Ni* and Cl*, DFT's layers rebuild the face or react, so their saturation is unsure, and a real face may go on reacting.", "rev-vdW-DF2": 848.0, "r²SCAN+rVV10": 848.0, "optB88-vdW": 848.0, "RPBE": 723.0}, {"member": "δ-Ni₂Si(100)", "note": "With shared crowding, 673 K. Any metal from the precursor by itself grows at this compound face's rates, though it would soon cover the face, so such growth may be false. The precursor's carbon has no sink in the model's main runs, so any that stays shuts the face, and limits the growth by assumption. A lack of deposition by the precursor alone, or a window's upper end, is therefore no sign that it's stable. In the other limit, if its carbon can also become graphite with no barrier, which may be too easy, the precursor alone first goes on depositing at 350 °C in rev-vdW-DF2. Only bare C atoms and chains become graphite, so any other fragments can jam the face, and delay that by over 100 K. NiCl2 leaves as fast as its vapour pressure in the model allows at 350 to 375 °C in r²SCAN+rVV10. That rate is an upper bound, and the pressure can be several powers of ten off, so any etching, onset or end of growth there is unsure. Each functional takes free Ni(tmeda)Cl2 at its own lowest spin, with 0 unpaired electrons in rev-vdW-DF2, but 2 in r²SCAN+rVV10 and 2 in RPBE. On the face they all began from rev-vdW-DF2's spin, so one that favours another may bind it too weakly, by up to several tenths of an eV.", "rev-vdW-DF2": 623.0, "r²SCAN+rVV10": 723.0, "optB88-vdW": 673.0, "RPBE": 848.0}]}, {"quantity": "the lowest temperature at which one dose of the precursor by itself leaves a C atom a nm² in broken ligands, in K", "methods_and_checks": ["Our own mean-field simulations of thermal ALD on one face of the film, every 25 °C from 50 to 650 °C, with rate constants from plane-wave DFT: rev-vdW-DF2's structures and vibrations, and each functional's single points. Doses are 10 Pa of the precursor for 2 s and 100 Pa of each co-reactant for 10 s. optB88-vdW is close kin to rev-vdW-DF2, and RPBE has no dispersion, which can give a molecule a false barrier to landing. The model has only the film's own surface and buries free carbon only where a quantity says so, so it can miss the decomposition that ends a real window. It assumes that by-products never return, so that an uphill cycle can run, that a dose of Si or B limits itself, and that just one layer of a compound film can react in a cycle, and mixes freely. It also assumes that H and a co-reactant's own species don't crowd the precursor's, though in DFT's layers they do. Many windows rest on that, so a note gives rev-vdW-DF2's value with shared crowding where it differs. Each cycle has its own list of steps, whose choice can change a carbon-bearing precursor's growth hundreds of times, and decide whether there is any. A full layer can jam, since a step's products need their whole size in it, which can give a false lack of growth. Growth can be very sensitive to those sizes: making one residue 7% smaller cut one cycle's a hundredfold, and giving fragments that differ only in H their own sizes, in place of one, moved some onsets by over 200 K, in several functionals alike. Growth counts as the film's where it's near its composition, the precursor doesn't go on depositing with its residues, and no one foreign solid stays favoured, with over one atom a nm² of its foreign elements on the face, through all the doses (in unlimited growth, the precursor's) of the last cycle, or of most of the last ones where they swing. One usually is after some dose, so a real film may be impure. Growth doesn't count as self-limited where a longer dose of the precursor, or of a co-reactant with Al or Zn, was found to raise the deposit steeply, to several layers. All four functionals put every checked deposition from a halide, a carbonyl or RuO4 too far uphill, by about half of its enthalpy's mean size, so a lack of growth, or etching, may be false even where they agree. This model missed our pass mark against published processes (70% of each outcome right, and temperatures within 50 K, better than guessing their median and 75% in order). So did an earlier version, whose cases guided its changes. It ran at its own doses, on flat faces, and is fitted to no case, but wasn't built blind to any. Growth counted, self-limited or not, at any temperature that the paper tried, unless one foreign solid stayed favoured. The figures are rev-vdW-DF2's. Its new cases are too few for a pass. Of 6 processes that grew the metal, it grew it in 3, but all of those are just old cases with one more dose. In 6 that grew an oxide or a nitride, it grew no metal, but nothing else either. For 7 precursors, its temperatures of decomposition were a mean 219 K from the published ones (42% of the absolute temperature; +162 K with its sign), or 120 K (23%; +40 K) if their carbon can become graphite, against 85 K for guessing their median. Many of the published ones are only upper bounds, and one is disputed. On the old cases, which are no test of the changes, it grew the metal in 19 of the 24 that did (RPBE in 4, and rev-vdW-DF2 in 2 if every adsorbate crowds every other), and wrongly in 3 of the 11 that didn't. It was off by 78 K (16%; +58 K) in 18 lowest reported temperatures of growth, against 47 K for guessing, and by 267 K (50%; +255 K) in 8 of decomposition, or 126 K (24%; +37 K) with graphite, against 86 K. Temperatures outside 50 to 650 °C count as those ends, and without graphite 9 of the 15 precursors didn't decompose below 650 °C. Most of the processes that grew the metal burn the ligands of Ru, Rh or Ir, and none confirms the model's growth from a chloride, or of a silicide or an aluminide. The model also missed our pass mark on published processes for Co, Cu, Ni, Pt, W and four nitrides, with no silicide or aluminide among them. They were listed beforehand, but the model was then changed after runs on closely related cycles, and a few weren't calculated. In rev-vdW-DF2 it grew the metal in 13 of 15 that did (7 if every adsorbate crowds every other, and 4 in RPBE), though two of those were only a Cu precursor's own decomposition. The count stayed at 13 until more of nitrogen's steps were added, which made it 14, but that came after these results had been seen, so the gain is no test. It grew the metal in just 2 of 12 more that had been set aside as poorer tests. It grew a conducting nitride in 2 of 10 that did, and only from 450 °C. Of 28 that gave an oxide, another nitride or nothing, it wrongly grew the conductor in 11 (4 with that crowding), and nothing in 14. With O₂ or O₃ as the only co-reactant, all 12 processes of Co, Cu, Ni and W really gave oxides, but it gave the metal in 7. It was off by a mean 122 K (23% of the absolute temperature; +89 K with its sign) in 11 lowest reported temperatures of growth, most of all on the nitrides, against 79 K for guessing their median. In 11 temperatures of decomposition, many only bounds and none on Cu or Ni, it was off by 264 K (51%; +264 K), or 135 K (26%; +84 K) with graphite, against 66 K. Those figures count as 650 °C the 2 that didn't grow below that, and the 7 that didn't decompose (1 with graphite)."], "members": [{"member": "Ni(111)", "note": "With shared crowding, 723 K. The precursor's carbon has no sink in the model's main runs, so any that stays shuts the face, and limits the growth by assumption. A lack of deposition by the precursor alone, or a window's upper end, is therefore no sign that it's stable. In the other limit, if its carbon can also become graphite with no barrier, which may be too easy, the precursor alone first goes on depositing at 500 °C in rev-vdW-DF2. Only bare C atoms and chains become graphite, so any other fragments can jam the face, and delay that by over 100 K. Each functional takes free Ni(tmeda)Cl2 at its own lowest spin, with 0 unpaired electrons in rev-vdW-DF2, but 2 in r²SCAN+rVV10 and 2 in RPBE. On the face they all began from rev-vdW-DF2's spin, so one that favours another may bind it too weakly, by up to several tenths of an eV.", "r²SCAN+rVV10": 773.0, "RPBE": 423.0}, {"member": "NiSi(010)", "note": "None up to 923 K in rev-vdW-DF2 and RPBE. Any metal from the precursor by itself grows at this compound face's rates, though it would soon cover the face, so such growth may be false. The precursor's carbon has no sink in the model's main runs, so any that stays shuts the face, and limits the growth by assumption. A lack of deposition by the precursor alone, or a window's upper end, is therefore no sign that it's stable. Only bare C atoms and chains become graphite, so any other fragments can jam the face, and delay that by over 100 K. Each functional takes free Ni(tmeda)Cl2 at its own lowest spin, with 0 unpaired electrons in rev-vdW-DF2, but 2 in r²SCAN+rVV10 and 2 in RPBE. On the face they all began from rev-vdW-DF2's spin, so one that favours another may bind it too weakly, by up to several tenths of an eV. Near or below the simulated amounts of Ni*, DFT's layers rebuild the face or react, so their saturation is unsure, and a real face may go on reacting.", "optB88-vdW": 723.0}, {"member": "NiSi(111)", "note": "None up to 923 K in rev-vdW-DF2, r²SCAN+rVV10, optB88-vdW and RPBE. Any metal from the precursor by itself grows at this compound face's rates, though it would soon cover the face, so such growth may be false. The precursor's carbon has no sink in the model's main runs, so any that stays shuts the face, and limits the growth by assumption. A lack of deposition by the precursor alone, or a window's upper end, is therefore no sign that it's stable. In the other limit, if its carbon can also become graphite with no barrier, which may be too easy, the precursor alone first goes on depositing at 650 °C in rev-vdW-DF2. Only bare C atoms and chains become graphite, so any other fragments can jam the face, and delay that by over 100 K. Each functional takes free Ni(tmeda)Cl2 at its own lowest spin, with 0 unpaired electrons in rev-vdW-DF2, but 2 in r²SCAN+rVV10 and 2 in RPBE. On the face they all began from rev-vdW-DF2's spin, so one that favours another may bind it too weakly, by up to several tenths of an eV."}, {"member": "NiSi₂(111)", "note": "None up to 923 K in rev-vdW-DF2, r²SCAN+rVV10 and optB88-vdW. Any metal from the precursor by itself grows at this compound face's rates, though it would soon cover the face, so such growth may be false. The precursor's carbon has no sink in the model's main runs, so any that stays shuts the face, and limits the growth by assumption. A lack of deposition by the precursor alone, or a window's upper end, is therefore no sign that it's stable. In the other limit, if its carbon can also become graphite with no barrier, which may be too easy, the precursor alone first goes on depositing at 575 °C in rev-vdW-DF2. Only bare C atoms and chains become graphite, so any other fragments can jam the face, and delay that by over 100 K. Each functional takes free Ni(tmeda)Cl2 at its own lowest spin, with 0 unpaired electrons in rev-vdW-DF2, but 2 in r²SCAN+rVV10 and 2 in RPBE. On the face they all began from rev-vdW-DF2's spin, so one that favours another may bind it too weakly, by up to several tenths of an eV. Near or below the simulated amounts of Ni* and Cl*, DFT's layers rebuild the face or react, so their saturation is unsure, and a real face may go on reacting.", "RPBE": 923.0}, {"member": "δ-Ni₂Si(100)", "note": "None up to 923 K in RPBE. Any metal from the precursor by itself grows at this compound face's rates, though it would soon cover the face, so such growth may be false. The precursor's carbon has no sink in the model's main runs, so any that stays shuts the face, and limits the growth by assumption. A lack of deposition by the precursor alone, or a window's upper end, is therefore no sign that it's stable. In the other limit, if its carbon can also become graphite with no barrier, which may be too easy, the precursor alone first goes on depositing at 350 °C in rev-vdW-DF2. Only bare C atoms and chains become graphite, so any other fragments can jam the face, and delay that by over 100 K. NiCl2 leaves as fast as its vapour pressure in the model allows at 350 to 375 °C in r²SCAN+rVV10. That rate is an upper bound, and the pressure can be several powers of ten off, so any etching, onset or end of growth there is unsure. Each functional takes free Ni(tmeda)Cl2 at its own lowest spin, with 0 unpaired electrons in rev-vdW-DF2, but 2 in r²SCAN+rVV10 and 2 in RPBE. On the face they all began from rev-vdW-DF2's spin, so one that favours another may bind it too weakly, by up to several tenths of an eV.", "r²SCAN+rVV10": 598.0, "optB88-vdW": 648.0}]}, {"quantity": "the lowest temperature at which the precursor by itself goes on depositing if its carbon can also become graphite with no barrier, in K", "methods_and_checks": ["Our own mean-field simulations of thermal ALD on one face of the film, every 25 °C from 50 to 650 °C, with rate constants from plane-wave DFT: rev-vdW-DF2's structures and vibrations, and each functional's single points. Doses are 10 Pa of the precursor for 2 s and 100 Pa of each co-reactant for 10 s. optB88-vdW is close kin to rev-vdW-DF2, and RPBE has no dispersion, which can give a molecule a false barrier to landing. The model has only the film's own surface and buries free carbon only where a quantity says so, so it can miss the decomposition that ends a real window. It assumes that by-products never return, so that an uphill cycle can run, that a dose of Si or B limits itself, and that just one layer of a compound film can react in a cycle, and mixes freely. It also assumes that H and a co-reactant's own species don't crowd the precursor's, though in DFT's layers they do. Many windows rest on that, so a note gives rev-vdW-DF2's value with shared crowding where it differs. Each cycle has its own list of steps, whose choice can change a carbon-bearing precursor's growth hundreds of times, and decide whether there is any. A full layer can jam, since a step's products need their whole size in it, which can give a false lack of growth. Growth can be very sensitive to those sizes: making one residue 7% smaller cut one cycle's a hundredfold, and giving fragments that differ only in H their own sizes, in place of one, moved some onsets by over 200 K, in several functionals alike. Growth counts as the film's where it's near its composition, the precursor doesn't go on depositing with its residues, and no one foreign solid stays favoured, with over one atom a nm² of its foreign elements on the face, through all the doses (in unlimited growth, the precursor's) of the last cycle, or of most of the last ones where they swing. One usually is after some dose, so a real film may be impure. Growth doesn't count as self-limited where a longer dose of the precursor, or of a co-reactant with Al or Zn, was found to raise the deposit steeply, to several layers. All four functionals put every checked deposition from a halide, a carbonyl or RuO4 too far uphill, by about half of its enthalpy's mean size, so a lack of growth, or etching, may be false even where they agree. This model missed our pass mark against published processes (70% of each outcome right, and temperatures within 50 K, better than guessing their median and 75% in order). So did an earlier version, whose cases guided its changes. It ran at its own doses, on flat faces, and is fitted to no case, but wasn't built blind to any. Growth counted, self-limited or not, at any temperature that the paper tried, unless one foreign solid stayed favoured. The figures are rev-vdW-DF2's. Its new cases are too few for a pass. Of 6 processes that grew the metal, it grew it in 3, but all of those are just old cases with one more dose. In 6 that grew an oxide or a nitride, it grew no metal, but nothing else either. For 7 precursors, its temperatures of decomposition were a mean 219 K from the published ones (42% of the absolute temperature; +162 K with its sign), or 120 K (23%; +40 K) if their carbon can become graphite, against 85 K for guessing their median. Many of the published ones are only upper bounds, and one is disputed. On the old cases, which are no test of the changes, it grew the metal in 19 of the 24 that did (RPBE in 4, and rev-vdW-DF2 in 2 if every adsorbate crowds every other), and wrongly in 3 of the 11 that didn't. It was off by 78 K (16%; +58 K) in 18 lowest reported temperatures of growth, against 47 K for guessing, and by 267 K (50%; +255 K) in 8 of decomposition, or 126 K (24%; +37 K) with graphite, against 86 K. Temperatures outside 50 to 650 °C count as those ends, and without graphite 9 of the 15 precursors didn't decompose below 650 °C. Most of the processes that grew the metal burn the ligands of Ru, Rh or Ir, and none confirms the model's growth from a chloride, or of a silicide or an aluminide. The model also missed our pass mark on published processes for Co, Cu, Ni, Pt, W and four nitrides, with no silicide or aluminide among them. They were listed beforehand, but the model was then changed after runs on closely related cycles, and a few weren't calculated. In rev-vdW-DF2 it grew the metal in 13 of 15 that did (7 if every adsorbate crowds every other, and 4 in RPBE), though two of those were only a Cu precursor's own decomposition. The count stayed at 13 until more of nitrogen's steps were added, which made it 14, but that came after these results had been seen, so the gain is no test. It grew the metal in just 2 of 12 more that had been set aside as poorer tests. It grew a conducting nitride in 2 of 10 that did, and only from 450 °C. Of 28 that gave an oxide, another nitride or nothing, it wrongly grew the conductor in 11 (4 with that crowding), and nothing in 14. With O₂ or O₃ as the only co-reactant, all 12 processes of Co, Cu, Ni and W really gave oxides, but it gave the metal in 7. It was off by a mean 122 K (23% of the absolute temperature; +89 K with its sign) in 11 lowest reported temperatures of growth, most of all on the nitrides, against 79 K for guessing their median. In 11 temperatures of decomposition, many only bounds and none on Cu or Ni, it was off by 264 K (51%; +264 K), or 135 K (26%; +84 K) with graphite, against 66 K. Those figures count as 650 °C the 2 that didn't grow below that, and the 7 that didn't decompose (1 with graphite)."], "members": [{"member": "Ni(111)", "note": "With shared crowding, 798 K. The precursor's carbon has no sink in the model's main runs, so any that stays shuts the face, and limits the growth by assumption. A lack of deposition by the precursor alone, or a window's upper end, is therefore no sign that it's stable. In the other limit, if its carbon can also become graphite with no barrier, which may be too easy, the precursor alone first goes on depositing at 500 °C in rev-vdW-DF2. Only bare C atoms and chains become graphite, so any other fragments can jam the face, and delay that by over 100 K. Each functional takes free Ni(tmeda)Cl2 at its own lowest spin, with 0 unpaired electrons in rev-vdW-DF2, but 2 in r²SCAN+rVV10 and 2 in RPBE. On the face they all began from rev-vdW-DF2's spin, so one that favours another may bind it too weakly, by up to several tenths of an eV.", "rev-vdW-DF2": 773.0, "r²SCAN+rVV10": 898.0, "optB88-vdW": 773.0, "RPBE": 598.0}, {"member": "NiSi(010)", "note": "Any metal from the precursor by itself grows at this compound face's rates, though it would soon cover the face, so such growth may be false. The precursor's carbon has no sink in the model's main runs, so any that stays shuts the face, and limits the growth by assumption. A lack of deposition by the precursor alone, or a window's upper end, is therefore no sign that it's stable. Only bare C atoms and chains become graphite, so any other fragments can jam the face, and delay that by over 100 K. Each functional takes free Ni(tmeda)Cl2 at its own lowest spin, with 0 unpaired electrons in rev-vdW-DF2, but 2 in r²SCAN+rVV10 and 2 in RPBE. On the face they all began from rev-vdW-DF2's spin, so one that favours another may bind it too weakly, by up to several tenths of an eV. Near or below the simulated amounts of Ni*, DFT's layers rebuild the face or react, so their saturation is unsure, and a real face may go on reacting."}, {"member": "NiSi(111)", "note": "No temperature can be given in r²SCAN+rVV10. With shared crowding, 898 K. Any metal from the precursor by itself grows at this compound face's rates, though it would soon cover the face, so such growth may be false. The precursor's carbon has no sink in the model's main runs, so any that stays shuts the face, and limits the growth by assumption. A lack of deposition by the precursor alone, or a window's upper end, is therefore no sign that it's stable. In the other limit, if its carbon can also become graphite with no barrier, which may be too easy, the precursor alone first goes on depositing at 650 °C in rev-vdW-DF2. Only bare C atoms and chains become graphite, so any other fragments can jam the face, and delay that by over 100 K. Each functional takes free Ni(tmeda)Cl2 at its own lowest spin, with 0 unpaired electrons in rev-vdW-DF2, but 2 in r²SCAN+rVV10 and 2 in RPBE. On the face they all began from rev-vdW-DF2's spin, so one that favours another may bind it too weakly, by up to several tenths of an eV.", "rev-vdW-DF2": 923.0, "optB88-vdW": 898.0, "RPBE": 848.0}, {"member": "NiSi₂(111)", "note": "With shared crowding, 898 K. Any metal from the precursor by itself grows at this compound face's rates, though it would soon cover the face, so such growth may be false. The precursor's carbon has no sink in the model's main runs, so any that stays shuts the face, and limits the growth by assumption. A lack of deposition by the precursor alone, or a window's upper end, is therefore no sign that it's stable. In the other limit, if its carbon can also become graphite with no barrier, which may be too easy, the precursor alone first goes on depositing at 575 °C in rev-vdW-DF2. Only bare C atoms and chains become graphite, so any other fragments can jam the face, and delay that by over 100 K. Each functional takes free Ni(tmeda)Cl2 at its own lowest spin, with 0 unpaired electrons in rev-vdW-DF2, but 2 in r²SCAN+rVV10 and 2 in RPBE. On the face they all began from rev-vdW-DF2's spin, so one that favours another may bind it too weakly, by up to several tenths of an eV. Near or below the simulated amounts of Ni* and Cl*, DFT's layers rebuild the face or react, so their saturation is unsure, and a real face may go on reacting.", "rev-vdW-DF2": 848.0, "r²SCAN+rVV10": 848.0, "optB88-vdW": 848.0, "RPBE": 723.0}, {"member": "δ-Ni₂Si(100)", "note": "With shared crowding, 673 K. Any metal from the precursor by itself grows at this compound face's rates, though it would soon cover the face, so such growth may be false. The precursor's carbon has no sink in the model's main runs, so any that stays shuts the face, and limits the growth by assumption. A lack of deposition by the precursor alone, or a window's upper end, is therefore no sign that it's stable. In the other limit, if its carbon can also become graphite with no barrier, which may be too easy, the precursor alone first goes on depositing at 350 °C in rev-vdW-DF2. Only bare C atoms and chains become graphite, so any other fragments can jam the face, and delay that by over 100 K. NiCl2 leaves as fast as its vapour pressure in the model allows at 350 to 375 °C in r²SCAN+rVV10. That rate is an upper bound, and the pressure can be several powers of ten off, so any etching, onset or end of growth there is unsure. Each functional takes free Ni(tmeda)Cl2 at its own lowest spin, with 0 unpaired electrons in rev-vdW-DF2, but 2 in r²SCAN+rVV10 and 2 in RPBE. On the face they all began from rev-vdW-DF2's spin, so one that favours another may bind it too weakly, by up to several tenths of an eV.", "rev-vdW-DF2": 623.0, "r²SCAN+rVV10": 723.0, "optB88-vdW": 673.0, "RPBE": 848.0}]}, {"quantity": "the width of the film's window of self-limited growth up to 400 °C, in K (25 for each temperature in it)", "methods_and_checks": ["Our own mean-field simulations of thermal ALD on one face of the film, every 25 °C from 50 to 650 °C, with rate constants from plane-wave DFT: rev-vdW-DF2's structures and vibrations, and each functional's single points. Doses are 10 Pa of the precursor for 2 s and 100 Pa of each co-reactant for 10 s. optB88-vdW is close kin to rev-vdW-DF2, and RPBE has no dispersion, which can give a molecule a false barrier to landing. The model has only the film's own surface and buries free carbon only where a quantity says so, so it can miss the decomposition that ends a real window. It assumes that by-products never return, so that an uphill cycle can run, that a dose of Si or B limits itself, and that just one layer of a compound film can react in a cycle, and mixes freely. It also assumes that H and a co-reactant's own species don't crowd the precursor's, though in DFT's layers they do. Many windows rest on that, so a note gives rev-vdW-DF2's value with shared crowding where it differs. Each cycle has its own list of steps, whose choice can change a carbon-bearing precursor's growth hundreds of times, and decide whether there is any. A full layer can jam, since a step's products need their whole size in it, which can give a false lack of growth. Growth can be very sensitive to those sizes: making one residue 7% smaller cut one cycle's a hundredfold, and giving fragments that differ only in H their own sizes, in place of one, moved some onsets by over 200 K, in several functionals alike. Growth counts as the film's where it's near its composition, the precursor doesn't go on depositing with its residues, and no one foreign solid stays favoured, with over one atom a nm² of its foreign elements on the face, through all the doses (in unlimited growth, the precursor's) of the last cycle, or of most of the last ones where they swing. One usually is after some dose, so a real film may be impure. Growth doesn't count as self-limited where a longer dose of the precursor, or of a co-reactant with Al or Zn, was found to raise the deposit steeply, to several layers. All four functionals put every checked deposition from a halide, a carbonyl or RuO4 too far uphill, by about half of its enthalpy's mean size, so a lack of growth, or etching, may be false even where they agree. This model missed our pass mark against published processes (70% of each outcome right, and temperatures within 50 K, better than guessing their median and 75% in order). So did an earlier version, whose cases guided its changes. It ran at its own doses, on flat faces, and is fitted to no case, but wasn't built blind to any. Growth counted, self-limited or not, at any temperature that the paper tried, unless one foreign solid stayed favoured. The figures are rev-vdW-DF2's. Its new cases are too few for a pass. Of 6 processes that grew the metal, it grew it in 3, but all of those are just old cases with one more dose. In 6 that grew an oxide or a nitride, it grew no metal, but nothing else either. For 7 precursors, its temperatures of decomposition were a mean 219 K from the published ones (42% of the absolute temperature; +162 K with its sign), or 120 K (23%; +40 K) if their carbon can become graphite, against 85 K for guessing their median. Many of the published ones are only upper bounds, and one is disputed. On the old cases, which are no test of the changes, it grew the metal in 19 of the 24 that did (RPBE in 4, and rev-vdW-DF2 in 2 if every adsorbate crowds every other), and wrongly in 3 of the 11 that didn't. It was off by 78 K (16%; +58 K) in 18 lowest reported temperatures of growth, against 47 K for guessing, and by 267 K (50%; +255 K) in 8 of decomposition, or 126 K (24%; +37 K) with graphite, against 86 K. Temperatures outside 50 to 650 °C count as those ends, and without graphite 9 of the 15 precursors didn't decompose below 650 °C. Most of the processes that grew the metal burn the ligands of Ru, Rh or Ir, and none confirms the model's growth from a chloride, or of a silicide or an aluminide. The model also missed our pass mark on published processes for Co, Cu, Ni, Pt, W and four nitrides, with no silicide or aluminide among them. They were listed beforehand, but the model was then changed after runs on closely related cycles, and a few weren't calculated. In rev-vdW-DF2 it grew the metal in 13 of 15 that did (7 if every adsorbate crowds every other, and 4 in RPBE), though two of those were only a Cu precursor's own decomposition. The count stayed at 13 until more of nitrogen's steps were added, which made it 14, but that came after these results had been seen, so the gain is no test. It grew the metal in just 2 of 12 more that had been set aside as poorer tests. It grew a conducting nitride in 2 of 10 that did, and only from 450 °C. Of 28 that gave an oxide, another nitride or nothing, it wrongly grew the conductor in 11 (4 with that crowding), and nothing in 14. With O₂ or O₃ as the only co-reactant, all 12 processes of Co, Cu, Ni and W really gave oxides, but it gave the metal in 7. It was off by a mean 122 K (23% of the absolute temperature; +89 K with its sign) in 11 lowest reported temperatures of growth, most of all on the nitrides, against 79 K for guessing their median. In 11 temperatures of decomposition, many only bounds and none on Cu or Ni, it was off by 264 K (51%; +264 K), or 135 K (26%; +84 K) with graphite, against 66 K. Those figures count as 650 °C the 2 that didn't grow below that, and the 7 that didn't decompose (1 with graphite)."], "members": [{"member": "Ni(111)", "note": "The precursor's carbon has no sink in the model's main runs, so any that stays shuts the face, and limits the growth by assumption. A lack of deposition by the precursor alone, or a window's upper end, is therefore no sign that it's stable. In the other limit, if its carbon can also become graphite with no barrier, which may be too easy, the precursor alone first goes on depositing at 500 °C in rev-vdW-DF2. Only bare C atoms and chains become graphite, so any other fragments can jam the face, and delay that by over 100 K. Each functional takes free Ni(tmeda)Cl2 at its own lowest spin, with 0 unpaired electrons in rev-vdW-DF2, but 2 in r²SCAN+rVV10 and 2 in RPBE. On the face they all began from rev-vdW-DF2's spin, so one that favours another may bind it too weakly, by up to several tenths of an eV. At 125 °C in rev-vdW-DF2; 50 to 100 °C in optB88-vdW the cycles don't settle, but swing, and their mean is given. Such swings need the model's uniform layer, and may not be real.", "rev-vdW-DF2": 0.0, "r²SCAN+rVV10": 0.0, "optB88-vdW": 0.0, "RPBE": 0.0}, {"member": "NiSi(010)", "note": "With shared crowding, 50 K. At 50 °C in r²SCAN+rVV10; 75 °C in optB88-vdW; 225 °C in RPBE the deposit's ratio of Si to Ni is over an eighth off 1, so some or all of it is another silicide or the metal, though it counts as NiSi. Any metal from the precursor by itself grows at this compound face's rates, though it would soon cover the face, so such growth may be false. The precursor's carbon has no sink in the model's main runs, so any that stays shuts the face, and limits the growth by assumption. A lack of deposition by the precursor alone, or a window's upper end, is therefore no sign that it's stable. Only bare C atoms and chains become graphite, so any other fragments can jam the face, and delay that by over 100 K. Each functional takes free Ni(tmeda)Cl2 at its own lowest spin, with 0 unpaired electrons in rev-vdW-DF2, but 2 in r²SCAN+rVV10 and 2 in RPBE. On the face they all began from rev-vdW-DF2's spin, so one that favours another may bind it too weakly, by up to several tenths of an eV. In rev-vdW-DF2 at 50 to 400 °C a dose converts or removes nearly all of the main solid in the one layer within reach, so with a deeper reach it might go on. Near or below the simulated amounts of Ni*, DFT's layers rebuild the face or react, so their saturation is unsure, and a real face may go on reacting.", "rev-vdW-DF2": 0.0, "r²SCAN+rVV10": 25.0, "optB88-vdW": 50.0, "RPBE": 75.0}, {"member": "NiSi(111)", "note": "With shared crowding, 0 K. Any metal from the precursor by itself grows at this compound face's rates, though it would soon cover the face, so such growth may be false. The precursor's carbon has no sink in the model's main runs, so any that stays shuts the face, and limits the growth by assumption. A lack of deposition by the precursor alone, or a window's upper end, is therefore no sign that it's stable. In the other limit, if its carbon can also become graphite with no barrier, which may be too easy, the precursor alone first goes on depositing at 650 °C in rev-vdW-DF2. Only bare C atoms and chains become graphite, so any other fragments can jam the face, and delay that by over 100 K. Each functional takes free Ni(tmeda)Cl2 at its own lowest spin, with 0 unpaired electrons in rev-vdW-DF2, but 2 in r²SCAN+rVV10 and 2 in RPBE. On the face they all began from rev-vdW-DF2's spin, so one that favours another may bind it too weakly, by up to several tenths of an eV. In rev-vdW-DF2 at 200 to 400 °C a dose converts or removes nearly all of the main solid in the one layer within reach, so with a deeper reach it might go on.", "rev-vdW-DF2": 50.0, "r²SCAN+rVV10": 50.0, "optB88-vdW": 50.0, "RPBE": 25.0}, {"member": "NiSi₂(111)", "note": "Any metal from the precursor by itself grows at this compound face's rates, though it would soon cover the face, so such growth may be false. The precursor's carbon has no sink in the model's main runs, so any that stays shuts the face, and limits the growth by assumption. A lack of deposition by the precursor alone, or a window's upper end, is therefore no sign that it's stable. In the other limit, if its carbon can also become graphite with no barrier, which may be too easy, the precursor alone first goes on depositing at 575 °C in rev-vdW-DF2. Only bare C atoms and chains become graphite, so any other fragments can jam the face, and delay that by over 100 K. Each functional takes free Ni(tmeda)Cl2 at its own lowest spin, with 0 unpaired electrons in rev-vdW-DF2, but 2 in r²SCAN+rVV10 and 2 in RPBE. On the face they all began from rev-vdW-DF2's spin, so one that favours another may bind it too weakly, by up to several tenths of an eV. Growth counts as self-limited at 650 °C in RPBE, though it's unlimited at a lower temperature. Only thresholds tell the two apart, so it may still rise in step with the dose. In rev-vdW-DF2 at 375 to 400 °C a dose converts or removes nearly all of the main solid in the one layer within reach, so with a deeper reach it might go on. Near or below the simulated amounts of Ni* and Cl*, DFT's layers rebuild the face or react, so their saturation is unsure, and a real face may go on reacting.", "rev-vdW-DF2": 0.0, "r²SCAN+rVV10": 50.0, "optB88-vdW": 0.0, "RPBE": 0.0}, {"member": "δ-Ni₂Si(100)", "note": "Any metal from the precursor by itself grows at this compound face's rates, though it would soon cover the face, so such growth may be false. The precursor's carbon has no sink in the model's main runs, so any that stays shuts the face, and limits the growth by assumption. A lack of deposition by the precursor alone, or a window's upper end, is therefore no sign that it's stable. In the other limit, if its carbon can also become graphite with no barrier, which may be too easy, the precursor alone first goes on depositing at 350 °C in rev-vdW-DF2. Only bare C atoms and chains become graphite, so any other fragments can jam the face, and delay that by over 100 K. NiCl2 leaves as fast as its vapour pressure in the model allows at 350 to 375 °C in r²SCAN+rVV10. That rate is an upper bound, and the pressure can be several powers of ten off, so any etching, onset or end of growth there is unsure. Each functional takes free Ni(tmeda)Cl2 at its own lowest spin, with 0 unpaired electrons in rev-vdW-DF2, but 2 in r²SCAN+rVV10 and 2 in RPBE. On the face they all began from rev-vdW-DF2's spin, so one that favours another may bind it too weakly, by up to several tenths of an eV. At 50 °C in r²SCAN+rVV10 the cycles don't settle, but swing, and their mean is given. Such swings need the model's uniform layer, and may not be real. In rev-vdW-DF2 at 50 to 400 °C a dose converts or removes nearly all of the main solid in the one layer within reach, so with a deeper reach it might go on. Near or below the simulated amounts of Si*, DFT's layers rebuild the face or react, so their saturation is unsure, and a real face may go on reacting.", "rev-vdW-DF2": 0.0, "r²SCAN+rVV10": 0.0, "optB88-vdW": 0.0, "RPBE": 0.0}], "agreement": {"margin": 25.0, "all methods but RPBE": {"on_each_member's_sign": {"agree": 1, "disagree": 0, "too_close_to_tell": 4}, "on_each_pair's_order": {"agree": 2, "disagree": 0, "too_close_to_tell": 8}}, "all methods": {"on_each_member's_sign": {"agree": 0, "disagree": 0, "too_close_to_tell": 5}, "on_each_pair's_order": {"agree": 0, "disagree": 1, "too_close_to_tell": 9}}, "r²SCAN+rVV10 against rev-vdW-DF2": {"on_each_member's_sign": {"agree": 1, "disagree": 0, "too_close_to_tell": 4}, "on_each_pair's_order": {"agree": 2, "disagree": 0, "too_close_to_tell": 8}, "mean_difference": 15.0, "mean_absolute_difference_as_percent_of_the_mean_size": null, "mean_absolute_difference_in_changes_between_members_as_percent_of_their_mean_size": null}, "optB88-vdW against rev-vdW-DF2": {"on_each_member's_sign": {"agree": 1, "disagree": 0, "too_close_to_tell": 4}, "on_each_pair's_order": {"agree": 3, "disagree": 0, "too_close_to_tell": 7}, "mean_difference": 10.0, "mean_absolute_difference_as_percent_of_the_mean_size": null, "mean_absolute_difference_in_changes_between_members_as_percent_of_their_mean_size": null}, "RPBE against rev-vdW-DF2": {"on_each_member's_sign": {"agree": 0, "disagree": 0, "too_close_to_tell": 5}, "on_each_pair's_order": {"agree": 0, "disagree": 1, "too_close_to_tell": 9}, "mean_difference": 10.0, "mean_absolute_difference_as_percent_of_the_mean_size": null, "mean_absolute_difference_in_changes_between_members_as_percent_of_their_mean_size": null}}}]}